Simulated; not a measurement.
{"series": "Bi in place of Nb at the dislocations of Nb", "what_changes": "the dislocation", "about": "These values are gathered from the members' own records, and the series may have further members that aren't given here. A pair of members is compared in the methods that have both. The methods disagree on it if two put it in opposite orders, each by more than any stated margin, and it's otherwise too close to tell if one is within that margin. Signs are counted likewise. A percentage is null where the mean size is within the margin. Agreement between methods doesn't show that they're right.", "quantities": [{"quantity": "the binding energy at the best place found, in eV (positive for attraction)", "methods_and_checks": ["Plane-wave PAW DFT, on periodic arrays of dislocations 1 to 4 nm apart. PBEsol relaxed the structures, or RPBE those of Fe, Co and Ni, and the other methods are single points. This kind of calculation narrowly missed its check against measurements. r²SCAN gave 9 of 13 bindings within a factor of 1.5 (median error 18%), while H in Al, N in Fe, O in Ta and Ag in Al were 36 to 70% too weak. Differences between like cases had 13 of 16 signs right, but a median error of 53%, where 50% was allowed. That covers only the hosts Al, Fe, Ni, Cu, Ag, Ta and W."], "members": [{"member": "1/2⟨111⟩ edge dislocation", "PBEsol": 0.34, "r²SCAN": 0.21, "RPBE": 0.34}, {"member": "1/2⟨111⟩ screw dislocation", "note": "Its record lists doubts.", "PBEsol": -0.08, "r²SCAN": -0.11, "RPBE": -0.04}, {"member": "1/2⟨111⟩ 71° mixed dislocation", "PBEsol": 0.2, "r²SCAN": 0.11, "RPBE": 0.24}], "agreement": {"margin": 0.03, "all methods": {"on_each_member's_sign": {"agree": 3, "disagree": 0}, "on_each_pair's_order": {"agree": 3, "disagree": 0}}, "r²SCAN against PBEsol": {"on_each_member's_sign": {"agree": 3, "disagree": 0}, "on_each_pair's_order": {"agree": 3, "disagree": 0}, "mean_difference": -0.0833, "mean_absolute_difference_as_percent_of_the_mean_size": 40.3, "mean_absolute_difference_in_changes_between_members_as_percent_of_their_mean_size": 23.8}, "RPBE against PBEsol": {"on_each_member's_sign": {"agree": 3, "disagree": 0}, "on_each_pair's_order": {"agree": 3, "disagree": 0}, "mean_difference": 0.0267, "mean_absolute_difference_as_percent_of_the_mean_size": 12.9, "mean_absolute_difference_in_changes_between_members_as_percent_of_their_mean_size": 9.5}}}]}